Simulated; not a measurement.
{"material": "Imm2 Cu₂GeTe₃(010) on P-4m2 InGaSb₂(001) [zincblende (100)]", "family": "metals on semiconductors and insulators", "design": {"substrate": "InGaSb2", "film": "Cu2GeTe3", "fit": 1}, "method": "One abrupt interface between two stoichiometric slabs in vacuum, at 0 K, with the film strained to the substrate. Indices are on the axes of each space group's standard setting. Each crystal was relaxed beforehand in r²SCAN+rVV10 in VASP. The learned potential PET-MAD ranked its faces and endings, and with D3 chose the arrangement, and but for magnetic metals and some other magnets set the film's thinning and inner displacements and each slab's far face, which DFT holds as they are. r²SCAN+rVV10 in our DFT code (PAW, 480 eV, dipole correction) relaxed up to 6 Å on each side of the interface, and the same atoms of each slab alone, for up to three pairs of endings. The values are those of the pair with the highest work of separation less the cost of its two cuts, which is the potential's less what the bare slabs gain in DFT. Band edges are those of the unstrained bulk crystals in HSE06, plus any spin–orbit shift from r²SCAN in VASP, lined up by the atoms' potentials in each slab's middle, and followed to the interface along any field there.", "check_against_measurements": {"summary": "The barriers were compared with published measurements on 249 pairs, whatever face was measured and with a pair's two barriers related by its measured gap, and were 0.45 eV off for electrons and 0.53 for holes (root mean square), with the largest misses on wide gaps. Their differences between two substrates under one metal beat predicting none, though for electrons only narrowly without the gaps of over 5 eV, but those between two metals on one substrate didn't: they were 0.44 eV off against 0.38, though 70% of those measured at 0.2 eV or more had the right sign. The works were compared with those of 62 pairs, mostly from liquid drops on ceramics or glass and then raised by 28% (the median by which the solid metals' calculated surface energies exceed their liquids' measured surface tensions), and were 0.76 J/m² too high on average, most of all on nitrides, SiC and diamond, and their differences were worse than predicting none (1.04 against 0.54 J/m²). The dipole is unchecked. Where two metals' barriers were calculated to differ by 0.65 eV or more, the measured difference was typically a third of that, so a ranking of metals is the calculation's, and may not hold in real contacts. The 25 electron barriers that were calculated at 0.6 eV or less, with 1.5 eV or more for holes, were 0.5 eV too low on average. About a fifth of the library was added after this comparison: most of its magnets, ordered alloys and semimetals, every crystal of over 24 atoms, and those with Pr, Nd or a noble gas. Eleven electron barriers with those metals, seven of them Cr's, were then 0.77 eV off, or 0.43 without Cr on BN, which was 2.2 eV too low. Three more were stopped unfinished.", "properties": {"electron barrier": {"bar": "missed, with an error in a change of substrate of 0.63 eV, against a bar of 0.40 and 1.31 for predicting no change", "least_change_taken_as_resolved": "0.65 eV"}, "hole barrier": {"bar": "missed, with an error in a change of substrate of 0.80 eV, against a bar of 0.40 and 1.71 for predicting no change", "least_change_taken_as_resolved": "0.8 eV"}}, "failed": {"a barrier's change between two metals on one substrate": "an error of 0.44 eV, against a bar of 0.40 and 0.38 for predicting no change", "work of separation": "an error in a change of 1.04 J/m², against a bar of 0.45 and 0.54 for predicting no change"}}, "warnings": ["Under this face, InGaSb₂'s ordered cell has planes with unlike shares of In and Ga, where a random alloy's are alike. So its bare levels and the values belong to this ordering and ending, and needn't be the alloy's.", "InGaSb₂ is a small ordered cell, which stands for a crystal whose mixed atoms are usually disordered. Its gap and band edges may differ from a random one's by a few tenths of an eV.", "Nothing tests how far the two crystals would react in time, or whether this interface could be grown. Other faces, endings or oxygen contents can give very different values."], "caution": "Some of these results are doubtful; see the notes after them.", "substrate": {"formula": "InGaSb2", "space_group": "P-4m2", "lattice_lengths_A": [4.445, 4.445, 6.388], "face": "(001)", "cells_in_the_ending": 2, "outer_planes_before_relaxing": "In, Sb₂ at 1.7 Å", "on_the_relaxed_bare_face": "each element's outermost atom lies at a depth of 0.0 Å for In, 0.3 Å for Sb and 1.9 Å for Ga", "hse06_gap_eV": 0.11, "r2scan_rvv10_gap_without_spin_orbit_coupling_eV": 0.06, "spin_orbit_coupling_included": true, "bare_ionisation_energy_eV": 4.12, "bare_electron_affinity_eV": 4.01}, "film": {"formula": "Cu2GeTe3", "space_group": "Imm2", "lattice_lengths_A": [4.28, 12.592, 5.886], "face": "(010)", "cells_in_the_ending": 1, "outer_planes_before_relaxing": "CuTe, GeTe at 2.2 Å", "on_the_relaxed_bare_face": "each element's outermost atom lies at a depth of 0.0 Å for Te, 0.6 Å for Cu and 2.2 Å for Ge", "note": "The lattice lengths are the unstrained crystal's, and the bare levels the strained film's.", "bare_work_function_eV": 4.74}, "fit": "6 cells of Cu₂GeTe₃(010) on 8 of InGaSb₂(001), with [100] along [010], in 158.0 Å² and 200 atoms; the film is strained by +3.9% and +0.7% in the plane and −1.4% along its normal", "values": {"electron_barrier_eV": 0.37, "hole_barrier_eV": -0.25, "work_of_separation_J_per_m2": 0.57, "shortest_distance_across_A": 2.58, "interface_dipole_eV": 0.37}, "standard_errors": {"work_of_separation_J_per_m2": 0.03, "electron_barrier_eV": 0.25, "hole_barrier_eV": 0.25, "interface_dipole_eV": 0.28, "shortest_distance_across_A": 0.08}, "definitions": {"electron_barrier_eV": "The substrate's conduction edge less the Fermi level.", "hole_barrier_eV": "The Fermi level less the substrate's valence edge.", "work_of_separation_J_per_m2": "The energy to part the interface into two relaxed slabs, with the film still strained.", "shortest_distance_across_A": "The shortest distance between an atom of the substrate and one of the film.", "interface_dipole_eV": "How far joining raises the film's levels against the substrate's, from where a common vacuum level puts them.", "standard_errors": "Rough allowances for tied endings, a field in a slab, charge in r²SCAN's bands or a semimetal's gap on the k-mesh. They aren't statistical, and leave out the method's own error."}, "search": ["the learned potential PET-MAD, with D3's dispersion, relaxed 32 placings of 2 pairs of endings, and has a work of separation of 0.58 J/m² for this one", "InGaSb₂(001) is made neutral by a partly filled outer plane, and ends, before relaxing and in 2 cells of its face, in In, Sb₂ at 1.7 Å", "Cu₂GeTe₃ ends, before relaxing and in one cell of its face, in CuTe, GeTe at 2.2 Å", "InGaSb₂'s indices are on its ordered cell's axes, and its (001) is the (100) face of its parent zincblende"], "other_endings": ["in the same DFT with InGaSb₂ ending in Ga, Sb₂ at 1.5 Å, which ranks 0.02 J/m² behind: electron barrier 0.35 eV, hole barrier −0.24 eV, dipole +0.13 eV and work of separation 0.51 J/m², with a bare ionisation energy of 4.37 eV for InGaSb₂ and Cu–Ga nearest across (its joined cell's furthest atom, of Ga, moved 1.23 Å; less sure, for charge in r²SCAN's own bands, a negative barrier, a rearranged joined cell and a rearranged bare slab)", "another pair of endings ties with the first, in this ranking or in the potential's alone, so its values could have come first"], "bonding": "shortest distance across 2.58 Å (Cu–Sb, the film's atom first); contacts within 1.17 times their covalent radii and 0.7 Å of both atoms' shortest: Cu–Sb 3.2 per nm² at 2.58–2.74 Å, Cu–In 2.5 per nm² at 2.63–2.90 Å, Te–In 3.8 per nm² at 3.11–3.21 Å", "structure": {"cell_A": [[0.0, 8.889, 0.0], [-17.779, 0.0, 0.0], [0.0, 0.0, 50.4]], "symbols": "In Sb Sb Ga Ga Sb Sb In In Sb Sb Ga Ga Sb Sb In In Sb Sb Ga Ga Sb Sb In In Sb Sb Ga Ga Sb Sb In In Sb Sb Ga Ga Sb Sb In In Sb Sb Ga Ga Sb Sb In In Sb Sb Ga Ga Sb Sb In In Sb Sb Ga Ga Sb Sb In In Sb Sb Ga Ga Sb Sb In In Sb Sb Ga Ga Sb Sb In In Sb Sb Ga Ga Sb Sb In In Sb Sb Ga Ga Sb Sb In In Sb Sb Ga Ga Sb Sb In In Sb Sb Ga Ga Sb Sb In In Sb Sb Ga Ga Sb Sb In In Sb Sb Ga Ga Sb Sb In Te Cu Ge Te Cu Te Te Cu Ge Te Cu Te Te Cu Ge Te Cu Te Te Cu Ge Te Cu Te Te Cu Ge Te Cu Te Te Cu Ge Te Cu Te Te Cu Ge Te Cu Te Te Cu Ge Te Cu Te Te Cu Ge Te Cu Te Te Cu Ge Te Cu Te Te Cu Ge Te Cu Te Te Cu Ge Te Cu Te", "substrate_atoms": 128, "positions_from_the_learned_potential_A": [[-8.89, 0.01, 7.41], [-8.89, 6.23, 7.56], [-8.89, 2.68, 7.56], [-11.12, 6.67, 9.11], [-11.12, 2.23, 9.11], [-6.64, 4.45, 10.63], [-11.13, 4.45, 10.63], [-8.89, 0.0, 12.33], [-8.89, 4.44, 12.33], [-8.89, 6.67, 14.04], [-8.89, 2.22, 14.04], [-11.11, 6.67, 15.53], [-11.11, 2.22, 15.53], [-6.67, 4.44, 17.01], [-11.11, 4.44, 17.01], [-8.89, 0.0, 18.72], [-8.89, 4.44, 18.72], [-8.89, 6.67, 20.43], [-8.89, 2.22, 20.43], [-11.11, 6.67, 21.91], [-11.11, 2.22, 21.91], [-6.67, 4.44, 23.4], [-11.11, 4.44, 23.4], [-8.89, 0.0, 25.11], [-8.89, 4.44, 25.11], [-8.88, 6.64, 26.83], [-8.88, 2.25, 26.83], [-11.1, 6.73, 28.38], [-11.09, 2.15, 28.38], [-6.14, 4.44, 29.78], [-11.46, 4.44, 29.81], [-8.8, 4.44, 30.78], [-13.34, 4.46, 7.41], [-13.34, 1.78, 7.56], [-13.34, 7.13, 7.56], [-15.56, 2.23, 9.11], [-15.56, 6.67, 9.11], [-11.09, 0.0, 10.63], [-15.58, 0.01, 10.63], [-13.33, 4.44, 12.33], [-13.33, 0.0, 12.33], [-13.33, 2.22, 14.04], [-13.33, 6.67, 14.04], [-15.56, 2.22, 15.53], [-15.56, 6.67, 15.53], [-11.11, 0.0, 17.01], [-15.56, 0.0, 17.01], [-13.33, 4.44, 18.72], [-13.33, 0.0, 18.72], [-13.33, 2.22, 20.43], [-13.33, 6.67, 20.43], [-15.56, 2.22, 21.91], [-15.56, 6.67, 21.91], [-11.11, 0.0, 23.4], [-15.56, 0.0, 23.4], [-13.33, 4.44, 25.11], [-13.33, 0.0, 25.11], [-13.36, 2.19, 26.88], [-13.36, 6.7, 26.87], [-15.62, 2.28, 28.42], [-15.62, 6.6, 28.42], [-10.61, 8.88, 29.95], [-16.04, 8.88, 29.9], [-13.37, 8.89, 30.53], [-0.0, 0.01, 7.41], [-0.0, 6.23, 7.56], [-0.0, 2.68, 7.56], [-2.23, 6.67, 9.11], [-2.23, 2.23, 9.11], [-15.53, 4.45, 10.63], [-2.24, 4.45, 10.63], [0.0, 0.0, 12.33], [0.0, 4.44, 12.33], [0.0, 6.67, 14.04], [0.0, 2.22, 14.04], [-2.22, 6.67, 15.53], [-2.22, 2.22, 15.53], [-15.56, 4.44, 17.01], [-2.22, 4.44, 17.01], [0.0, 0.0, 18.72], [0.0, 4.44, 18.72], [0.0, 6.67, 20.43], [0.0, 2.22, 20.43], [-2.22, 6.67, 21.91], [-2.22, 2.22, 21.91], [-15.56, 4.44, 23.4], [-2.22, 4.44, 23.4], [0.0, 0.0, 25.11], [0.0, 4.44, 25.11], [-17.76, 6.65, 26.79], [-17.76, 2.24, 26.79], [-2.26, 6.64, 28.18], [-2.26, 2.24, 28.19], [-15.29, 4.44, 30.01], [-2.79, 4.44, 29.58], [-0.24, 4.44, 30.57], [-4.45, 4.46, 7.41], [-4.45, 1.78, 7.56], [-4.45, 7.13, 7.56], [-6.67, 2.23, 9.11], [-6.67, 6.67, 9.11], [-2.2, 0.0, 10.63], [-6.69, 0.01, 10.63], [-4.44, 4.44, 12.33], [-4.44, 0.0, 12.33], [-4.44, 2.22, 14.04], [-4.44, 6.67, 14.04], [-6.67, 2.22, 15.53], [-6.67, 6.67, 15.53], [-2.22, 0.0, 17.01], [-6.67, 0.0, 17.01], [-4.44, 4.44, 18.72], [-4.44, 0.0, 18.72], [-4.44, 2.22, 20.43], [-4.44, 6.67, 20.43], [-6.67, 2.22, 21.91], [-6.67, 6.67, 21.91], [-2.22, 0.0, 23.4], [-6.67, 0.0, 23.4], [-4.44, 4.44, 25.11], [-4.44, 0.0, 25.11], [-4.47, 2.19, 26.73], [-4.47, 6.7, 26.73], [-6.62, 2.25, 28.28], [-6.62, 6.64, 28.29], [-1.79, 8.88, 29.62], [-7.0, 8.89, 29.74], [-4.3, 8.88, 30.63], [-4.17, 4.43, 42.99], [-9.09, 2.21, 42.31], [-5.52, 4.44, 40.8], [-7.09, 2.21, 40.79], [-8.65, 2.21, 38.74], [-4.04, 4.44, 38.64], [-6.96, 2.22, 36.76], [-5.62, 4.44, 36.58], [-8.63, 2.25, 34.79], [-4.18, 4.44, 34.39], [-5.88, 4.44, 32.46], [-7.36, 6.56, 32.55], [-16.02, 4.43, 42.99], [-3.16, 2.21, 42.31], [-17.37, 4.44, 40.8], [-1.17, 2.21, 40.79], [-2.72, 2.21, 38.74], [-15.89, 4.44, 38.64], [-1.14, 2.2, 36.7], [-17.59, 4.44, 36.67], [-2.58, 2.22, 34.48], [-15.8, 4.44, 34.77], [-17.77, 4.44, 33.25], [-0.82, 6.75, 32.51], [-10.1, 4.43, 42.99], [-15.02, 2.21, 42.31], [-11.44, 4.44, 40.8], [-13.02, 2.21, 40.79], [-14.58, 2.21, 38.74], [-9.96, 4.44, 38.64], [-12.9, 2.19, 36.82], [-11.67, 4.44, 36.74], [-14.34, 2.16, 34.69], [-10.21, 4.44, 34.64], [-11.45, 4.45, 32.38], [-12.88, 6.64, 32.55], [-4.17, 8.88, 42.99], [-9.09, 6.65, 42.31], [-5.52, 8.88, 40.8], [-7.09, 6.66, 40.79], [-8.65, 6.66, 38.74], [-4.04, 8.88, 38.64], [-6.96, 6.66, 36.76], [-5.62, 8.88, 36.54], [-8.63, 6.64, 34.79], [-4.29, 8.89, 34.23], [-6.29, 0.0, 32.32], [-7.37, 2.33, 32.56], [-16.02, 8.88, 42.99], [-3.16, 6.65, 42.31], [-17.37, 8.88, 40.8], [-1.17, 6.66, 40.79], [-2.72, 6.66, 38.74], [-15.89, 8.88, 38.64], [-1.14, 6.68, 36.69], [-17.55, 8.88, 36.66], [-2.59, 6.66, 34.48], [-15.95, 8.89, 34.6], [-17.05, 8.88, 32.31], [-0.81, 2.13, 32.51], [-10.1, 8.88, 42.99], [-15.02, 6.65, 42.31], [-11.44, 8.88, 40.8], [-13.02, 6.66, 40.79], [-14.58, 6.66, 38.74], [-9.96, 8.88, 38.64], [-12.9, 6.68, 36.83], [-11.61, 8.88, 36.7], [-14.34, 6.72, 34.69], [-10.12, 8.89, 34.64], [-11.55, 8.89, 32.53], [-12.88, 2.25, 32.55]], "relaxed_positions_A": [[-8.89, 0.01, 7.41], [-8.89, 6.23, 7.56], [-8.89, 2.68, 7.56], [-11.12, 6.67, 9.11], [-11.12, 2.23, 9.11], [-6.64, 4.45, 10.63], [-11.13, 4.45, 10.63], [-8.89, 0.0, 12.33], [-8.89, 4.44, 12.33], [-8.89, 6.67, 14.04], [-8.89, 2.22, 14.04], [-11.11, 6.67, 15.53], [-11.11, 2.22, 15.53], [-6.67, 4.44, 17.01], [-11.11, 4.44, 17.01], [-8.89, 0.0, 18.72], [-8.89, 4.44, 18.72], [-8.89, 6.67, 20.43], [-8.89, 2.22, 20.43], [-11.11, 6.67, 21.91], [-11.11, 2.22, 21.91], [-6.67, 4.44, 23.4], [-11.11, 4.44, 23.4], [-8.89, 0.0, 25.11], [-8.89, 4.44, 25.11], [-8.87, 6.65, 26.84], [-8.87, 2.24, 26.84], [-11.08, 6.73, 28.37], [-11.08, 2.16, 28.37], [-6.27, 4.44, 29.81], [-11.61, 4.44, 29.77], [-8.93, 4.44, 30.79], [-13.34, 4.46, 7.41], [-13.34, 1.78, 7.56], [-13.34, 7.13, 7.56], [-15.56, 2.23, 9.11], [-15.56, 6.67, 9.11], [-11.09, 0.0, 10.63], [-15.58, 0.01, 10.63], [-13.33, 4.44, 12.33], [-13.33, 0.0, 12.33], [-13.33, 2.22, 14.04], [-13.33, 6.67, 14.04], [-15.56, 2.22, 15.53], [-15.56, 6.67, 15.53], [-11.11, 0.0, 17.01], [-15.56, 0.0, 17.01], [-13.33, 4.44, 18.72], [-13.33, 0.0, 18.72], [-13.33, 2.22, 20.43], [-13.33, 6.67, 20.43], [-15.56, 2.22, 21.91], [-15.56, 6.67, 21.91], [-11.11, 0.0, 23.4], [-15.56, 0.0, 23.4], [-13.33, 4.44, 25.11], [-13.33, 0.0, 25.11], [-13.36, 2.19, 26.88], [-13.36, 6.7, 26.88], [-15.62, 2.29, 28.43], [-15.62, 6.59, 28.43], [-10.59, 8.89, 29.97], [-16.07, 8.89, 29.93], [-13.37, 8.89, 30.5], [-0.0, 0.01, 7.41], [-0.0, 6.23, 7.56], [-0.0, 2.68, 7.56], [-2.23, 6.67, 9.11], [-2.23, 2.23, 9.11], [-15.53, 4.45, 10.63], [-2.24, 4.45, 10.63], [0.0, 0.0, 12.33], [0.0, 4.44, 12.33], [0.0, 6.67, 14.04], [0.0, 2.22, 14.04], [-2.22, 6.67, 15.53], [-2.22, 2.22, 15.53], [-15.56, 4.44, 17.01], [-2.22, 4.44, 17.01], [0.0, 0.0, 18.72], [0.0, 4.44, 18.72], [0.0, 6.67, 20.43], [0.0, 2.22, 20.43], [-2.22, 6.67, 21.91], [-2.22, 2.22, 21.91], [-15.56, 4.44, 23.4], [-2.22, 4.44, 23.4], [0.0, 0.0, 25.11], [0.0, 4.44, 25.11], [-17.76, 6.64, 26.8], [-17.76, 2.25, 26.8], [-2.26, 6.62, 28.2], [-2.26, 2.27, 28.2], [-15.25, 4.44, 30.04], [-2.81, 4.44, 29.67], [-0.23, 4.44, 30.55], [-4.45, 4.46, 7.41], [-4.45, 1.78, 7.56], [-4.45, 7.13, 7.56], [-6.67, 2.23, 9.11], [-6.67, 6.67, 9.11], [-2.2, 0.0, 10.63], [-6.69, 0.01, 10.63], [-4.44, 4.44, 12.33], [-4.44, 0.0, 12.33], [-4.44, 2.22, 14.04], [-4.44, 6.67, 14.04], [-6.67, 2.22, 15.53], [-6.67, 6.67, 15.53], [-2.22, 0.0, 17.01], [-6.67, 0.0, 17.01], [-4.44, 4.44, 18.72], [-4.44, 0.0, 18.72], [-4.44, 2.22, 20.43], [-4.44, 6.67, 20.43], [-6.67, 2.22, 21.91], [-6.67, 6.67, 21.91], [-2.22, 0.0, 23.4], [-6.67, 0.0, 23.4], [-4.44, 4.44, 25.11], [-4.44, 0.0, 25.11], [-4.46, 2.2, 26.73], [-4.46, 6.69, 26.73], [-6.6, 2.23, 28.28], [-6.6, 6.65, 28.28], [-1.77, 8.89, 29.6], [-7.04, 8.89, 29.76], [-4.31, 8.89, 30.53], [-4.17, 4.44, 43.02], [-9.09, 2.21, 42.34], [-5.51, 4.44, 40.82], [-7.09, 2.22, 40.82], [-8.65, 2.22, 38.77], [-4.04, 4.44, 38.66], [-6.95, 2.23, 36.83], [-5.6, 4.44, 36.6], [-8.6, 2.23, 34.83], [-4.22, 4.44, 34.38], [-5.93, 4.44, 32.46], [-7.36, 6.58, 32.59], [-16.02, 4.44, 43.02], [-3.16, 2.21, 42.34], [-17.37, 4.44, 40.82], [-1.16, 2.22, 40.82], [-2.72, 2.22, 38.77], [-15.89, 4.44, 38.66], [-1.14, 2.21, 36.73], [-17.59, 4.44, 36.7], [-2.59, 2.22, 34.5], [-15.8, 4.44, 34.79], [-17.72, 4.44, 33.24], [-0.77, 6.74, 32.58], [-10.1, 4.44, 43.02], [-15.02, 2.21, 42.34], [-11.44, 4.44, 40.82], [-13.02, 2.22, 40.82], [-14.57, 2.22, 38.77], [-9.96, 4.44, 38.66], [-12.89, 2.21, 36.88], [-11.65, 4.44, 36.75], [-14.29, 2.16, 34.72], [-10.21, 4.44, 34.64], [-11.37, 4.44, 32.35], [-12.83, 6.63, 32.57], [-4.17, 8.88, 43.02], [-9.09, 6.66, 42.34], [-5.51, 8.89, 40.82], [-7.09, 6.66, 40.82], [-8.65, 6.66, 38.77], [-4.04, 8.89, 38.66], [-6.95, 6.65, 36.83], [-5.65, 8.89, 36.61], [-8.6, 6.66, 34.83], [-4.34, 8.89, 34.32], [-6.19, -0.0, 32.37], [-7.36, 2.3, 32.59], [-16.02, 8.88, 43.02], [-3.16, 6.66, 42.34], [-17.37, 8.89, 40.82], [-1.16, 6.66, 40.82], [-2.72, 6.66, 38.77], [-15.89, 8.89, 38.66], [-1.14, 6.67, 36.73], [-17.56, 8.89, 36.69], [-2.59, 6.67, 34.5], [-15.97, 8.89, 34.63], [-17.03, 8.88, 32.33], [-0.76, 2.14, 32.59], [-10.1, 8.88, 43.02], [-15.02, 6.66, 42.34], [-11.44, 8.89, 40.82], [-13.02, 6.66, 40.82], [-14.57, 6.66, 38.77], [-9.96, 8.89, 38.66], [-12.89, 6.68, 36.88], [-11.62, 8.89, 36.74], [-14.29, 6.72, 34.72], [-10.16, 8.89, 34.65], [-11.51, 8.89, 32.49], [-12.83, 2.25, 32.57]], "largest_force_eV_per_A": 0.028}, "notes_on_the_results": {"known_limit": "Against measurements of liquid metals on crystals with a gap, this method's works of separation did worse than predicting no change. They are those of ideal, clean faces, and can be many times the measured ones, above all on diamond, SiC and nitrides. ", "warnings": ["InGaSb₂'s bare levels, and so the dipole, are those of its partly filled plane, and may be far from a real surface's. So may the line-up, where the crystals hardly bond.", "r²SCAN inverts InGaSb₂'s bands, at least with spin–orbit coupling, so its shifts are those of its p and s levels at Γ, which were told apart once beforehand. Its edges are less sure for that.", "The Fermi level has reached r²SCAN's own valence band, whose carriers hold it back, so the barriers are less sure. The edges are read just behind the relaxed atoms.", "A negative barrier's size isn't reliable, since the edges were corrected after the charge had settled, and the k-mesh misses the band's extremum. It means that there is little or no barrier, and that the other is about the gap.", "Alone, the slab of InGaSb₂ has rearranged, moving an atom of In by 1.3 Å, much as in the joined cell. Its bare levels are that slab's, and the work is measured against it."]}, "run_times": ["structure search with the learned potential PET-MAD and D3 (200 atoms): 417 s on 16 vCPUs (AMD EPYC).", "r²SCAN+rVV10 potentials and edges of a bulk crystal in our DFT code (4 atoms): 4 s on 16 vCPUs (AMD EPYC).", "HSE06 band edges of a bulk crystal in our DFT code (4 atoms): 6 s on 16 vCPUs (AMD EPYC).", "r²SCAN+rVV10 relaxation of a slab in our DFT code, 5 runs (72 to 200 atoms): 84 to 2,740 s each on 16 vCPUs (Intel Xeon).", "r²SCAN+rVV10 single point of a slab in our DFT code, 2 runs (200 atoms): 418 to 684 s each on 60 vCPUs (Intel Xeon).", "r²SCAN+rVV10 single point of a slab in our DFT code, 3 runs (72 to 128 atoms): 205 to 374 s each on 16 vCPUs (Intel Xeon)."]}